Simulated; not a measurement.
{"property": "nucleation of a metal on a surface: a small cluster, flat against heaped", "metal": "W", "atoms": 3, "substrate": "monolayer 1T-PtSe₂", "series": ["W clusters on monolayer 1T-PtSe₂, by the number of atoms", "Clusters of 3 atoms on monolayer 1T-PtSe₂, by the metal", "Clusters of 3 W atoms, by the substrate"], "slab": "It's one free-standing layer. Its cell has 48 atoms.", "method": "Plane-wave PAW DFT, with a dipole correction, a 2×2 k-mesh and 0.03 eV of Gaussian smearing, from which the energies are extrapolated to none. r²SCAN+rVV10 (cutoff 570 eV) chose the structures. PBEsol (420 eV) and rev-vdW-DF2 (420 eV) relaxed those again wherever they give a value, with no wider search. Each of these has its own lattice constant. In the DFT code each final energy had a search for lower electronic states with collinear spins, which doesn't try every magnetic order. There is no spin–orbit, zero-point or thermal term, and no vibrations were calculated. The free atom is in each method's lowest state, which needn't be the real atom's.", "search": "The learned potentials PET-MAD-S v1.6.0 and PET-OMat-S v1.0.0 (with D3) and a third one relaxed 370 random, grown and altered starts, and any that split or came within 4.3 Å of its periodic image was dropped. r²SCAN+rVV10 at 450 eV on a 1×1 k-mesh shifted off Γ began to relax 16 of their low structures, and went on with 5, of which 2 had the full settings. A potential also chose some of the relaxations' steps, but every structure here ends on DFT's own forces (at most 0.06 eV/Å, or 0.08 in the other relaxed methods).", "definitions": "A cluster is heaped if an atom sits on top of others, or stands over 1.2 Å above one and clearly further from the slab, so an upright one counts. Any other is called flat, and can be tilted, puckered or even three-dimensional. Either may be a saddle. One under which a bond of the slab has parted counts apart, as reacted. Reactions, alloying and defects weren't searched for. But for their difference, the energies are of the lower of flat and heaped, and a positive binding is a gain.", "known_errors": "This method missed our own marks against measurements. In r²SCAN+rVV10, dimers' binding on metals had a median error of 47% (0.09 eV; always guessing the measured median gives 34%), too strong in 6 of 14, with the right sign in 10 of 11 changes over 0.1 eV. Lone atoms' binding, nearly all on metals, had a median error of 26% (0.53 eV; always guessing the measured median gives 15%), too strong in 21 of 26, with the right sign in 48 of 62 changes over 0.1 eV. Whether the flat cluster of six is the lower gave the observed wetting in 50 of 59 pairs, and wrongly said 'wets' in 9 and 'does not wet' in 0, while guessing that metals alone are wetted gets 50. No nitride, silica or passivated face was among these. A search of twice the effort from another seed, on 25 random pairs of this sort, ended over 0.1 eV lower for 8 of 129 structures and as much higher for 1 (by at most 1.2 eV, or 11% of that one's binding against free atoms). It found 6 forms that the first hadn't, and missed 3. With a denser mesh (and a metal one layer thicker) or a wider sheet, the binding per atom of 12 clusters of four against free atoms moved by at most 0.09 eV (2%). Heaped less flat moved by at most 0.11 eV (10% of its mean size), but for one case whose new search missed the lowest heap, by 2.0 eV.", "doubts": ["Some of these results are doubtful; see the notes after them."], "note": "Its flat form's atoms differ in height by 1.7 Å, so that form isn't a level layer.", "energies_eV": {"binding per atom, against lone adatoms": {"r²SCAN+rVV10": -2.27, "rev-vdW-DF2": -2.06}, "binding of the last atom, against a lone adatom": {"r²SCAN+rVV10": -0.53, "rev-vdW-DF2": -0.16}, "energy per atom over the bulk metal": {"r²SCAN+rVV10": 4.08, "rev-vdW-DF2": 3.74}, "binding per atom, against free atoms": {"r²SCAN+rVV10": 4.28, "rev-vdW-DF2": 4.99}}, "agreement_on_the_sign": {"binding per atom, against lone adatoms": "all 2 methods agree"}, "changes_of_form": ["In PBEsol the flat cluster reacted with the surface."], "forms_not_found": {"heaped": "Of the heaped structures that r²SCAN+rVV10 followed, 1 became flat and 2 reacted with the surface."}, "reacted_over_the_lowest_intact_in_r²SCAN+rVV10_eV": -7.5, "structures_in_r²SCAN+rVV10": {"surface_cell_ang": [[14.74, 0.0], [7.37, 12.76]], "flat": {"shape": "planar", "raised_atoms": 0, "distances_between_neighbours_ang": [2.23, 2.39, 2.42], "each_atom's_nearest_in_the_slab_ang": ["Se 2.65, Se 2.99", "Se 2.43, Se 2.59, Se 2.67, Pt 2.77", "Se 2.57"], "heights_over_the_clean_slab's_highest_atom_but_H_ang": [2.05, 1.16, 2.82], "largest_move_of_a_slab_atom_but_H_ang": 0.65, "bader_charge_e": 1.33, "atoms'_Hirshfeld_moments_muB": [0.5, 0.1, -0.4], "moment_of_the_cell_muB": 0.0, "highest_filled_and_lowest_empty_level_on_the_mesh_from_the_vacuum_eV": [-4.38, -4.17], "binding_within_the_cluster_lifted_off_and_frozen_eV": 7.85, "binding_of_that_frozen_cluster_to_the_slab_eV": 4.98, "distance_to_its_periodic_image_ang": 12.6, "atoms_from_its_middle_ang": ["W -0.43 -1.24 0.04", "W 1.07 0.39 -0.85", "W -0.64 0.85 0.81"], "nearest_slab_atoms_ang": ["Se -0.85 1.67 -1.61", "Se 1.51 -1.79 -2.17", "Se -2.15 -1.77 -1.90", "Se 3.28 1.30 -2.05", "Pt 1.55 0.27 -3.58"]}, "reacted": {"shape": "planar", "distances_between_neighbours_ang": [2.48, 2.48, 2.71], "each_atom's_nearest_in_the_slab_ang": ["Se 2.48, Se 2.51, Se 2.54, Se 2.68, Pt 2.79", "Se 2.48, Se 2.51, Se 2.54, Se 2.68, Pt 2.78", "Se 2.48, Se 2.48, Pt 2.64, Pt 2.64, Pt 2.68"], "heights_over_the_clean_slab's_highest_atom_but_H_ang": [-0.41, -0.42, -1.16], "slab_bonds_parted": {"Pt–Se": 8}, "largest_move_of_a_slab_atom_but_H_ang": 1.9, "bader_charge_e": 3.32, "atoms'_Hirshfeld_moments_muB": [0.0, 0.0, 0.0], "moment_of_the_cell_muB": 0.5, "work_function_eV": 5.01, "distance_to_its_periodic_image_ang": 12.0, "atoms_from_its_middle_ang": ["W -1.24 0.85 0.25", "W 0.12 -1.50 0.25", "W 1.12 0.65 -0.50"], "nearest_slab_atoms_ang": ["Se 2.48 -0.85 0.93", "Se 0.50 2.57 0.93", "Se -1.55 -0.90 1.99", "Se -1.10 -2.66 -1.62", "Se -2.85 0.38 -1.62", "Pt -0.57 1.31 -2.42", "Pt 0.84 -1.15 -2.42", "Se 0.68 -4.01 0.98", "Se -3.13 2.60 0.98", "Pt 3.06 1.77 -1.96", "Pt -2.94 -1.69 -0.07", "Se 1.49 0.86 -3.66"]}}, "lone_adatom": {"binding_against_the_free_atom_eV": {"r²SCAN+rVV10": 6.55, "PBEsol": 7.19, "rev-vdW-DF2": 7.06}, "in_r²SCAN+rVV10": {"each_atom's_nearest_in_the_slab_ang": ["Se 2.23, Pt 2.43, Pt 2.43, Pt 2.43"], "heights_over_the_clean_slab's_highest_atom_but_H_ang": [-0.31], "slab_bonds_parted": {"Pt–Se": 3}, "largest_move_of_a_slab_atom_but_H_ang": 1.92, "bader_charge_e": 1.45, "atoms'_Hirshfeld_moments_muB": [0.0], "moment_of_the_cell_muB": 0.0, "highest_filled_and_lowest_empty_level_on_the_mesh_from_the_vacuum_eV": [-5.82, -4.46]}}, "free_atom's_unpaired_electrons": {"r²SCAN+rVV10": 6.0, "PBEsol": 6.0, "rev-vdW-DF2": 6.0, "HSE06+D3(BJ)": 6.0}, "bulk_metal_cohesive_energy_eV": {"r²SCAN+rVV10": 8.35, "PBEsol": 9.14, "rev-vdW-DF2": 8.73}, "clean_slab_in_r²SCAN+rVV10": {"band_edges_from_the_vacuum_on_a_3x3_mesh_through_Gamma_eV": [-5.95, -4.36]}, "other_runs": "Those of the lone adatom, the clean slab and the other references are in this pair's record of two atoms, and each smaller cluster's in its own.", "notes_on_the_results": {"doubts": ["The lone adatom has reacted with the surface and this cluster hasn't, so its bindings against lone adatoms include the cost of undoing that, and don't say how atoms bind when they meet on the intact surface.", "No structure on an intact surface was found with 1 W, so the energies use the reacted one, and include its reaction.", "With 2 and 3 W a reacted structure lies lower in r²SCAN+rVV10, so the intact ones that the energies use are only metastable."]}, "run_times": ["relaxations with a learned potential, and not DFT, 4 runs (51 atoms): 1 to 21 s each on one shared H100.", "search for a cluster's structures on the learned potential PET-MAD-S v1.6.0 (51 atoms): 198 s on 8 vCPUs (AMD EPYC).", "search for a cluster's structures on the learned potential PET-OMat-S v1.0.0 (51 atoms): 224 s on 8 vCPUs (AMD EPYC).", "r²SCAN+rVV10 points of a first look at a cluster, in the DFT code, 4 runs (51 atoms): 527 to 821 s each on 8 vCPUs (AMD EPYC, AMD EPYC 9755, Intel Xeon).", "r²SCAN+rVV10 points of a first look at a cluster (first steps chosen on PET-MAD-S v1.6.0, corrected to them), in the DFT code, 7 runs (51 atoms): 288 to 2,222 s each on 8 vCPUs (AMD EPYC, AMD EPYC 9755, Intel Xeon).", "r²SCAN+rVV10 points of a first look at a cluster (first steps chosen on PET-OMat-S v1.0.0, corrected to them), in the DFT code, 5 runs (51 atoms): 515 to 970 s each on 8 vCPUs (AMD EPYC, Intel Xeon).", "r²SCAN+rVV10 points that relax a cluster (first steps chosen on PET-MAD-S v1.6.0, corrected to them), in the DFT code, 2 runs (51 atoms): 665 to 2,059 s each on 8 vCPUs (AMD EPYC, Intel Xeon).", "r²SCAN+rVV10 points that relax a cluster (first steps chosen on PET-OMat-S v1.0.0, corrected to them), in the DFT code, 3 runs (51 atoms): 83 to 1,109 s each on 8 vCPUs (AMD EPYC, Intel Xeon).", "r²SCAN+rVV10 points that relax a cluster, with the search for lower states (first steps chosen on PET-OMat-S v1.0.0, corrected to them), in the DFT code, 2 runs (51 atoms): 1,437 to 3,712 s each on 16 vCPUs (AMD EPYC 9755).", "PBEsol points that relax a cluster, with the search for lower states (first steps chosen on PET-OMat-S v1.0.0, corrected to them), in the DFT code (51 atoms): 956 s on 16 vCPUs (Intel Xeon).", "rev-vdW-DF2 points that relax a cluster, with the search for lower states (first steps chosen on PET-OMat-S v1.0.0, corrected to them), in the DFT code (51 atoms): 822 s on 16 vCPUs (Intel Xeon).", "r²SCAN+rVV10 single points of a cluster lifted off its slab, with the search for lower states, in the DFT code (3 atoms): 317 s on 8 vCPUs (AMD EPYC 9755)."]}